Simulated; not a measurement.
{"material": "I4/mcm CuAl₂(211) on Pna2₁ CdP₂(100)", "family": "metals on semiconductors and insulators", "design": {"substrate": "CdP2", "film": "CuAl2", "fit": 1}, "method": "One abrupt interface between two stoichiometric slabs in vacuum, at 0 K, with the film strained to the substrate. Indices are on the axes of each space group's standard setting. Each crystal was relaxed beforehand in r²SCAN+rVV10 in VASP. The learned potential PET-MAD ranked its faces and endings, and with D3 chose the arrangement, and but for magnetic metals and some other magnets set the film's thinning and inner displacements and each slab's far face, which DFT holds as they are. r²SCAN+rVV10 in our DFT code (PAW, 480 eV, dipole correction) relaxed up to 6 Å on each side of the interface, and the same atoms of each slab alone, for up to three pairs of endings. The values are those of the pair with the highest work of separation less the cost of its two cuts, which is the potential's less what the bare slabs gain in DFT. Band edges are those of the unstrained bulk crystals in HSE06, plus any spin–orbit shift from r²SCAN in VASP, lined up by the atoms' potentials in each slab's middle, and followed to the interface along any field there.", "check_against_measurements": {"summary": "The barriers were compared with published measurements on 249 pairs, whatever face was measured and with a pair's two barriers related by its measured gap, and were 0.45 eV off for electrons and 0.53 for holes (root mean square), with the largest misses on wide gaps. Their differences between two substrates under one metal beat predicting none, though for electrons only narrowly without the gaps of over 5 eV, but those between two metals on one substrate didn't: they were 0.44 eV off against 0.38, though 70% of those measured at 0.2 eV or more had the right sign. The works were compared with those of 62 pairs, mostly from liquid drops on ceramics or glass and then raised by 28% (the median by which the solid metals' calculated surface energies exceed their liquids' measured surface tensions), and were 0.76 J/m² too high on average, most of all on nitrides, SiC and diamond, and their differences were worse than predicting none (1.04 against 0.54 J/m²). The dipole is unchecked. Where two metals' barriers were calculated to differ by 0.65 eV or more, the measured difference was typically a third of that, so a ranking of metals is the calculation's, and may not hold in real contacts. The 25 electron barriers that were calculated at 0.6 eV or less, with 1.5 eV or more for holes, were 0.5 eV too low on average. About a fifth of the library was added after this comparison: most of its magnets, ordered alloys and semimetals, every crystal of over 24 atoms, and those with Pr, Nd or a noble gas. Eleven electron barriers with those metals, seven of them Cr's, were then 0.77 eV off, or 0.43 without Cr on BN, which was 2.2 eV too low. Three more were stopped unfinished.", "properties": {"electron barrier": {"bar": "missed, with an error in a change of substrate of 0.63 eV, against a bar of 0.40 and 1.31 for predicting no change", "least_change_taken_as_resolved": "0.65 eV"}, "hole barrier": {"bar": "missed, with an error in a change of substrate of 0.80 eV, against a bar of 0.40 and 1.71 for predicting no change", "least_change_taken_as_resolved": "0.8 eV"}}, "failed": {"a barrier's change between two metals on one substrate": "an error of 0.44 eV, against a bar of 0.40 and 0.38 for predicting no change", "work of separation": "an error in a change of 1.04 J/m², against a bar of 0.45 and 0.54 for predicting no change"}}, "known_limit": "Against measurements of liquid metals on crystals with a gap, this method's works of separation did worse than predicting no change. They are those of ideal, clean faces, and can be many times the measured ones, above all on diamond, SiC and nitrides.", "warnings": ["Nothing tests how far the two crystals would react in time, or whether this interface could be grown. Other faces, endings or oxygen contents can give very different values."], "substrate": {"formula": "CdP2", "space_group": "Pna2_1", "lattice_lengths_A": [9.919, 5.402, 5.17], "face": "(100)", "cells_in_the_ending": 1, "outer_planes_before_relaxing": "Cd, P at 0.3 Å, P₂ at 1.5 Å, P at 2.7 Å", "on_the_relaxed_bare_face": "each element's outermost atom lies at a depth of 0.0 Å for P and 0.3 Å for Cd", "hse06_gap_eV": 2.12, "r2scan_rvv10_gap_without_spin_orbit_coupling_eV": 1.6, "spin_orbit_coupling_included": true, "bare_ionisation_energy_eV": 5.06, "bare_electron_affinity_eV": 2.95}, "film": {"formula": "CuAl2", "space_group": "I4/mcm", "lattice_lengths_A": [5.99, 5.99, 4.791], "face": "(211)", "cells_in_the_ending": 1, "outer_planes_before_relaxing": "CuAl, Al₂ at 0.6 Å, CuAl at 1.1 Å, CuAl at 2.4 Å", "on_the_relaxed_bare_face": "each element's outermost atom lies at a depth of 0.0 Å for Cu and 0.3 Å for Al", "note": "The lattice lengths are the unstrained crystal's, and the bare levels the strained film's.", "bare_work_function_eV": 4.3}, "fit": "4 cells of CuAl₂(211) on 5 of CdP₂(100), with [01-1] along [01-1], in 139.7 Å² and 240 atoms; the film is strained by −1.6% and −3.5% in the plane and +2.9% along its normal", "values": {"electron_barrier_eV": 1.04, "hole_barrier_eV": 1.08, "work_of_separation_J_per_m2": 1.14, "shortest_distance_across_A": 2.32, "interface_dipole_eV": 0.31}, "standard_errors": {}, "definitions": {"electron_barrier_eV": "The substrate's conduction edge less the Fermi level.", "hole_barrier_eV": "The Fermi level less the substrate's valence edge.", "work_of_separation_J_per_m2": "The energy to part the interface into two relaxed slabs, with the film still strained.", "shortest_distance_across_A": "The shortest distance between an atom of the substrate and one of the film.", "interface_dipole_eV": "How far joining raises the film's levels against the substrate's, from where a common vacuum level puts them."}, "search": ["the learned potential PET-MAD, with D3's dispersion, relaxed 32 placings, and has a work of separation of 1.28 J/m² for this one", "CdP₂ ends, before relaxing and in one cell of its face, in Cd, P at 0.3 Å, P₂ at 1.5 Å, P at 2.7 Å", "CuAl₂ ends, before relaxing and in one cell of its face, in CuAl, Al₂ at 0.6 Å, CuAl at 1.1 Å, CuAl at 2.4 Å"], "other_endings": [], "bonding": "shortest distance across 2.32 Å (Cu–P, the film's atom first); contacts within 1.17 times their covalent radii and 0.7 Å of both atoms' shortest: Cu–P 1.4 per nm² at 2.32–2.35 Å, Al–P 2.1 per nm² at 2.42–2.51 Å, Cu–Cd 2.9 per nm² at 2.54–3.06 Å, Al–Cd 5.7 per nm² at 2.70–3.02 Å", "structure": {"cell_A": [[5.17, 5.402, 0.0], [-15.51, 10.805, 0.0], [0.0, 0.0, 43.2]], "symbols": "Cd P P P P Cd Cd P P P P Cd Cd P P P P Cd Cd P P P P Cd Cd P P P P Cd Cd P P P P Cd Cd P P P P Cd Cd P P P P Cd Cd P P P P Cd Cd P P P P Cd Cd P P P P Cd Cd P P P P Cd Cd P P P P Cd Cd P P P P Cd Cd P P P P Cd Cd P P P P Cd Cd P P P P Cd Cd P P P P Cd Cd P P P P Cd Cd P P P P Cd Cu Al Al Al Al Cu Cu Al Al Al Al Cu Cu Al Al Al Al Cu Cu Al Al Al Al Cu Cu Al Al Al Al Cu Cu Al Al Al Al Cu Cu Al Al Al Al Cu Cu Al Al Al Al Cu Cu Al Al Al Al Cu Cu Al Al Al Al Cu Cu Al Al Al Al Cu Cu Al Al Al Al Cu Cu Al Al Al Al Cu Cu Al Al Al Al Cu Cu Al Al Al Al Cu Cu Al Al Al Al Cu Cu Al Al Al Al Cu Cu Al Al Al Al Cu Cu Al Al Al Al Cu Cu Al Al Al Al Cu", "substrate_atoms": 120, "positions_from_the_learned_potential_A": [[-7.55, 11.45, 6.8], [-10.99, 7.9, 6.51], [-12.1, 9.24, 7.81], [-9.63, 12.3, 7.96], [-8.55, 13.82, 9.06], [-10.33, 15.65, 9.4], [-7.75, 12.96, 11.3], [-5.96, 11.12, 11.63], [-12.15, 9.58, 12.76], [-9.57, 12.03, 12.88], [-13.72, 10.49, 14.0], [-10.34, 14.05, 14.34], [-7.75, 11.35, 16.26], [-11.13, 7.79, 16.59], [-12.15, 9.33, 17.72], [-9.57, 12.28, 17.84], [-8.55, 13.82, 18.96], [-10.34, 15.67, 19.3], [-7.67, 12.97, 21.15], [-5.95, 11.12, 21.55], [-12.07, 9.59, 22.58], [-9.53, 12.08, 22.68], [-13.66, 10.43, 23.83], [-10.37, 14.01, 24.06], [-2.38, 6.05, 6.8], [-0.65, 7.9, 6.51], [-1.76, 9.24, 7.81], [-4.46, 6.9, 7.96], [-3.38, 8.42, 9.06], [-5.16, 10.25, 9.4], [-2.58, 7.56, 11.3], [-0.79, 5.72, 11.63], [-1.81, 9.58, 12.76], [-4.4, 6.63, 12.88], [-3.38, 10.49, 14.0], [-5.17, 8.64, 14.34], [-2.58, 5.94, 16.26], [-0.79, 7.79, 16.59], [-1.81, 9.33, 17.72], [-4.4, 6.88, 17.84], [-3.38, 8.42, 18.96], [-5.17, 10.26, 19.3], [-2.62, 7.55, 21.21], [-0.79, 5.76, 21.52], [-1.87, 9.52, 22.72], [-4.37, 6.51, 22.8], [-3.35, 10.46, 24.07], [-5.45, 8.44, 24.02], [-7.55, 6.05, 6.8], [-5.82, 7.9, 6.51], [-6.93, 9.24, 7.81], [-9.63, 6.9, 7.96], [-8.55, 8.42, 9.06], [-10.33, 10.25, 9.4], [-7.75, 7.56, 11.3], [-5.96, 5.72, 11.63], [-6.98, 9.58, 12.76], [-4.4, 12.03, 12.88], [-8.55, 10.49, 14.0], [-10.34, 8.64, 14.34], [-7.75, 5.94, 16.26], [-5.96, 7.79, 16.59], [-6.98, 9.33, 17.72], [-9.57, 6.88, 17.84], [-8.55, 8.42, 18.96], [-10.34, 10.26, 19.3], [-7.82, 7.5, 21.26], [-6.0, 5.64, 21.58], [-7.12, 9.64, 22.59], [-4.42, 11.97, 22.92], [-8.56, 10.64, 23.96], [-10.4, 8.68, 24.26], [-12.72, 11.45, 6.8], [-10.99, 13.3, 6.51], [3.41, 3.84, 7.81], [0.71, 1.5, 7.96], [1.79, 3.02, 9.06], [0.01, 4.85, 9.4], [-12.92, 12.96, 11.3], [-11.13, 11.12, 11.63], [3.36, 4.18, 12.76], [0.77, 1.23, 12.88], [1.79, 5.08, 14.0], [0.0, 3.24, 14.34], [-12.92, 11.35, 16.26], [-11.13, 13.19, 16.59], [3.36, 3.93, 17.72], [0.77, 1.48, 17.84], [1.79, 3.02, 18.96], [0.0, 4.86, 19.3], [-12.9, 13.01, 21.2], [-11.12, 11.17, 21.48], [3.36, 4.28, 22.58], [0.86, 1.26, 22.81], [1.82, 5.18, 23.87], [0.09, 3.29, 24.26], [2.79, 6.05, 6.8], [-0.65, 2.5, 6.51], [-1.76, 3.84, 7.81], [0.71, 6.9, 7.96], [-3.38, 3.02, 9.06], [-5.16, 4.85, 9.4], [-2.58, 2.16, 11.3], [4.38, 5.72, 11.63], [-1.81, 4.18, 12.76], [0.77, 6.63, 12.88], [-3.38, 5.08, 14.0], [0.0, 8.64, 14.34], [2.59, 5.94, 16.26], [-0.79, 2.38, 16.59], [-1.81, 3.93, 17.72], [0.77, 6.88, 17.84], [-3.38, 3.02, 18.96], [-5.17, 4.86, 19.3], [-2.52, 2.23, 21.2], [4.45, 5.81, 21.52], [-1.72, 4.19, 22.67], [0.79, 6.71, 22.73], [-3.34, 4.96, 23.97], [-0.09, 8.58, 24.29], [-8.9, 12.02, 36.69], [-12.86, 10.59, 36.38], [-6.85, 13.3, 36.23], [-11.22, 12.88, 36.29], [-10.25, 10.2, 35.85], [-9.14, 14.16, 35.64], [-10.41, 8.14, 34.33], [-9.14, 12.14, 34.15], [-12.09, 12.01, 33.85], [-12.62, 9.14, 33.74], [-10.49, 14.42, 33.38], [-10.43, 10.24, 33.18], [-10.43, 12.32, 31.97], [-10.4, 8.15, 31.78], [-8.24, 13.43, 31.44], [-8.77, 10.59, 31.34], [-11.78, 10.44, 30.98], [-10.46, 14.38, 30.8], [-11.76, 8.35, 29.55], [-10.42, 12.27, 29.39], [-9.57, 9.45, 29.08], [-8.81, 14.72, 28.95], [-7.91, 11.88, 28.56], [-11.81, 10.41, 28.38], [-11.76, 12.48, 27.19], [-12.02, 8.38, 26.87], [-9.58, 13.58, 26.66], [-10.08, 10.73, 26.63], [-13.19, 10.77, 26.17], [-7.95, 11.82, 25.85], [-5.02, 9.32, 36.69], [-8.98, 7.89, 36.38], [-2.97, 10.6, 36.23], [-7.34, 10.18, 36.29], [-6.37, 7.5, 35.85], [-5.26, 11.46, 35.64], [-6.54, 5.44, 34.33], [-5.26, 9.44, 34.15], [-8.21, 9.3, 33.85], [-8.74, 6.44, 33.74], [-6.61, 11.72, 33.38], [-6.55, 7.54, 33.18], [-6.55, 9.62, 31.97], [-6.53, 5.45, 31.78], [-4.37, 10.72, 31.44], [-4.89, 7.89, 31.34], [-7.89, 7.75, 31.01], [-6.59, 11.7, 30.8], [-7.82, 5.65, 29.59], [-6.48, 9.61, 29.4], [-5.62, 6.76, 29.03], [-4.86, 12.04, 29.03], [-3.97, 9.25, 28.51], [-7.84, 7.74, 28.49], [-7.86, 9.81, 27.28], [-7.92, 5.74, 26.82], [-5.74, 10.99, 26.72], [-6.22, 8.05, 26.62], [-9.33, 7.94, 26.58], [-4.06, 9.31, 25.95], [-1.14, 6.62, 36.69], [-5.11, 5.19, 36.38], [0.91, 7.89, 36.23], [-3.46, 7.48, 36.29], [-2.49, 4.8, 35.85], [-1.38, 8.76, 35.64], [-2.66, 2.74, 34.33], [-1.38, 6.74, 34.15], [-4.34, 6.6, 33.85], [-4.86, 3.74, 33.74], [-2.73, 9.02, 33.38], [-2.68, 4.84, 33.18], [-2.68, 6.92, 31.97], [-2.65, 2.75, 31.78], [-0.49, 8.02, 31.44], [-1.01, 5.19, 31.34], [-4.01, 5.06, 30.96], [-2.7, 8.99, 30.78], [-3.95, 2.97, 29.59], [-2.67, 6.92, 29.38], [-1.77, 4.11, 28.96], [-0.98, 9.33, 28.94], [-0.15, 6.5, 28.6], [-3.95, 5.05, 28.33], [-3.96, 7.17, 27.14], [-4.01, 2.93, 27.03], [-1.83, 8.29, 26.61], [-2.38, 5.41, 26.23], [-5.4, 5.3, 26.36], [-0.2, 6.6, 26.04], [2.74, 3.92, 36.69], [-1.23, 2.49, 36.38], [4.78, 5.19, 36.23], [0.41, 4.78, 36.29], [1.39, 2.1, 35.85], [2.49, 6.06, 35.64], [-14.29, 10.84, 34.33], [2.49, 4.04, 34.15], [-0.46, 3.9, 33.85], [-0.98, 1.04, 33.74], [1.14, 6.32, 33.38], [1.2, 2.14, 33.18], [1.2, 4.21, 31.97], [-14.28, 10.86, 31.78], [3.39, 5.32, 31.44], [-12.64, 13.29, 31.34], [-0.14, 2.35, 30.98], [1.17, 6.29, 30.78], [-0.13, 0.25, 29.6], [1.2, 4.21, 29.39], [-13.45, 12.13, 29.08], [2.85, 6.61, 28.9], [-11.79, 14.56, 28.65], [-0.13, 2.37, 28.44], [-0.08, 4.48, 27.08], [-0.21, 0.26, 27.01], [2.13, 5.66, 26.25], [1.54, 2.63, 26.63], [-1.47, 2.57, 26.36], [-11.81, 14.59, 26.14]], "relaxed_positions_A": [[-7.55, 11.45, 6.8], [-10.99, 7.9, 6.51], [-12.1, 9.24, 7.81], [-9.63, 12.3, 7.96], [-8.55, 13.82, 9.06], [-10.33, 15.65, 9.4], [-7.75, 12.96, 11.3], [-5.96, 11.12, 11.63], [-12.15, 9.58, 12.76], [-9.57, 12.03, 12.88], [-13.72, 10.49, 14.0], [-10.34, 14.05, 14.34], [-7.75, 11.35, 16.26], [-11.13, 7.79, 16.59], [-12.15, 9.33, 17.72], [-9.57, 12.28, 17.84], [-8.55, 13.82, 18.96], [-10.34, 15.67, 19.3], [-7.67, 12.97, 21.17], [-5.94, 11.12, 21.56], [-12.08, 9.59, 22.6], [-9.54, 12.12, 22.71], [-13.67, 10.44, 23.85], [-10.41, 14.06, 24.11], [-2.38, 6.05, 6.8], [-0.65, 7.9, 6.51], [-1.76, 9.24, 7.81], [-4.46, 6.9, 7.96], [-3.38, 8.42, 9.06], [-5.16, 10.25, 9.4], [-2.58, 7.56, 11.3], [-0.79, 5.72, 11.63], [-1.81, 9.58, 12.76], [-4.4, 6.63, 12.88], [-3.38, 10.49, 14.0], [-5.17, 8.64, 14.34], [-2.58, 5.94, 16.26], [-0.79, 7.79, 16.59], [-1.81, 9.33, 17.72], [-4.4, 6.88, 17.84], [-3.38, 8.42, 18.96], [-5.17, 10.26, 19.3], [-2.62, 7.52, 21.21], [-0.78, 5.74, 21.54], [-1.9, 9.5, 22.73], [-4.39, 6.52, 22.8], [-3.34, 10.48, 24.11], [-5.43, 8.46, 24.04], [-7.55, 6.05, 6.8], [-5.82, 7.9, 6.51], [-6.93, 9.24, 7.81], [-9.63, 6.9, 7.96], [-8.55, 8.42, 9.06], [-10.33, 10.25, 9.4], [-7.75, 7.56, 11.3], [-5.96, 5.72, 11.63], [-6.98, 9.58, 12.76], [-4.4, 12.03, 12.88], [-8.55, 10.49, 14.0], [-10.34, 8.64, 14.34], [-7.75, 5.94, 16.26], [-5.96, 7.79, 16.59], [-6.98, 9.33, 17.72], [-9.57, 6.88, 17.84], [-8.55, 8.42, 18.96], [-10.34, 10.26, 19.3], [-7.82, 7.49, 21.26], [-6.01, 5.61, 21.59], [-7.13, 9.64, 22.61], [-4.42, 11.96, 22.92], [-8.55, 10.68, 23.99], [-10.37, 8.69, 24.25], [-12.72, 11.45, 6.8], [-10.99, 13.3, 6.51], [3.41, 3.84, 7.81], [0.71, 1.5, 7.96], [1.79, 3.02, 9.06], [0.01, 4.85, 9.4], [-12.92, 12.96, 11.3], [-11.13, 11.12, 11.63], [3.36, 4.18, 12.76], [0.77, 1.23, 12.88], [1.79, 5.08, 14.0], [0.0, 3.24, 14.34], [-12.92, 11.35, 16.26], [-11.13, 13.19, 16.59], [3.36, 3.93, 17.72], [0.77, 1.48, 17.84], [1.79, 3.02, 18.96], [0.0, 4.86, 19.3], [-12.89, 13.0, 21.2], [-11.09, 11.17, 21.5], [3.34, 4.29, 22.59], [0.85, 1.27, 22.82], [1.81, 5.18, 23.9], [0.05, 3.31, 24.28], [2.79, 6.05, 6.8], [-0.65, 2.5, 6.51], [-1.76, 3.84, 7.81], [0.71, 6.9, 7.96], [-3.38, 3.02, 9.06], [-5.16, 4.85, 9.4], [-2.58, 2.16, 11.3], [4.38, 5.72, 11.63], [-1.81, 4.18, 12.76], [0.77, 6.63, 12.88], [-3.38, 5.08, 14.0], [0.0, 8.64, 14.34], [2.59, 5.94, 16.26], [-0.79, 2.38, 16.59], [-1.81, 3.93, 17.72], [0.77, 6.88, 17.84], [-3.38, 3.02, 18.96], [-5.17, 4.86, 19.3], [-2.55, 2.2, 21.2], [4.45, 5.81, 21.53], [-1.76, 4.17, 22.67], [0.76, 6.71, 22.77], [-3.35, 4.99, 23.99], [-0.09, 8.6, 24.34], [-8.88, 12.09, 36.71], [-12.85, 10.66, 36.41], [-6.83, 13.36, 36.26], [-11.2, 12.95, 36.32], [-10.23, 10.27, 35.88], [-9.12, 14.23, 35.67], [-10.4, 8.21, 34.36], [-9.12, 12.21, 34.18], [-12.08, 12.07, 33.88], [-12.6, 9.21, 33.77], [-10.47, 14.49, 33.4], [-10.42, 10.31, 33.2], [-10.42, 12.39, 32.0], [-10.39, 8.22, 31.81], [-8.23, 13.49, 31.47], [-8.75, 10.66, 31.37], [-11.77, 10.48, 31.02], [-10.45, 14.44, 30.83], [-11.79, 8.37, 29.57], [-10.44, 12.32, 29.43], [-9.59, 9.47, 29.13], [-8.83, 14.74, 28.95], [-7.96, 11.89, 28.61], [-11.82, 10.42, 28.42], [-11.8, 12.47, 27.24], [-11.99, 8.34, 26.94], [-9.61, 13.54, 26.68], [-10.09, 10.73, 26.69], [-13.19, 10.73, 26.21], [-7.96, 11.79, 25.93], [-5.0, 9.39, 36.71], [-8.97, 7.96, 36.41], [-2.96, 10.66, 36.26], [-7.33, 10.25, 36.32], [-6.35, 7.57, 35.88], [-5.25, 11.53, 35.67], [-6.52, 5.51, 34.36], [-5.25, 9.51, 34.18], [-8.2, 9.37, 33.88], [-8.72, 6.51, 33.77], [-6.6, 11.79, 33.4], [-6.54, 7.61, 33.2], [-6.54, 9.68, 32.0], [-6.51, 5.52, 31.81], [-4.35, 10.79, 31.47], [-4.87, 7.96, 31.37], [-7.88, 7.79, 31.06], [-6.58, 11.76, 30.84], [-7.84, 5.66, 29.61], [-6.5, 9.66, 29.46], [-5.63, 6.76, 29.1], [-4.87, 12.07, 29.06], [-4.03, 9.22, 28.57], [-7.83, 7.75, 28.54], [-7.87, 9.8, 27.33], [-7.95, 5.69, 26.98], [-5.74, 10.96, 26.8], [-6.23, 8.04, 26.67], [-9.32, 7.94, 26.62], [-4.06, 9.3, 26.01], [-1.13, 6.69, 36.71], [-5.09, 5.26, 36.41], [0.92, 7.96, 36.26], [-3.45, 7.55, 36.32], [-2.48, 4.87, 35.88], [-1.37, 8.83, 35.67], [-2.64, 2.81, 34.36], [-1.37, 6.8, 34.18], [-4.32, 6.67, 33.88], [-4.85, 3.8, 33.77], [-2.72, 9.09, 33.4], [-2.66, 4.91, 33.2], [-2.66, 6.98, 32.0], [-2.63, 2.82, 31.81], [-0.47, 8.09, 31.47], [-1.0, 5.26, 31.37], [-4.01, 5.1, 30.99], [-2.69, 9.04, 30.81], [-3.95, 2.99, 29.62], [-2.66, 6.95, 29.42], [-1.77, 4.1, 29.03], [-0.98, 9.34, 28.97], [-0.16, 6.5, 28.62], [-3.94, 5.05, 28.36], [-3.99, 7.14, 27.18], [-4.01, 2.92, 27.07], [-1.85, 8.25, 26.69], [-2.4, 5.38, 26.28], [-5.45, 5.27, 26.44], [-0.22, 6.58, 26.08], [2.75, 3.98, 36.71], [-1.21, 2.55, 36.41], [4.8, 5.26, 36.26], [0.43, 4.85, 36.32], [1.4, 2.17, 35.88], [2.51, 6.13, 35.67], [-14.28, 10.91, 34.36], [2.51, 4.1, 34.18], [-0.44, 3.97, 33.88], [-0.97, 1.1, 33.77], [1.16, 6.38, 33.4], [1.22, 2.21, 33.2], [1.21, 4.28, 32.0], [-14.27, 10.92, 31.81], [3.4, 5.39, 31.47], [-12.63, 13.36, 31.37], [-0.15, 2.41, 31.02], [1.18, 6.34, 30.82], [-0.14, 0.28, 29.63], [1.2, 4.24, 29.43], [-13.47, 12.15, 29.13], [2.84, 6.62, 28.93], [-11.82, 14.58, 28.69], [-0.14, 2.39, 28.49], [-0.11, 4.46, 27.11], [-0.2, 0.23, 27.05], [2.1, 5.62, 26.31], [1.5, 2.6, 26.67], [-1.48, 2.54, 26.41], [-11.84, 14.57, 26.2]], "largest_force_eV_per_A": 0.011}, "run_times": ["structure search with the learned potential PET-MAD and D3 (240 atoms): 437 s on 16 vCPUs (AMD EPYC).", "r²SCAN+rVV10 potentials and edges of a bulk crystal in our DFT code (12 atoms): 7 s on 16 vCPUs (AMD EPYC).", "HSE06 band edges of a bulk crystal in our DFT code (12 atoms): 13 s on 16 vCPUs (AMD EPYC).", "r²SCAN+rVV10 relaxation of a slab in our DFT code, 3 runs (120 to 240 atoms): 91 to 1,763 s each on 16 vCPUs (AMD EPYC, Intel Xeon).", "r²SCAN+rVV10 single point of a slab in our DFT code, 3 runs (120 to 240 atoms): 81 to 434 s each on 16 vCPUs (AMD EPYC)."]}